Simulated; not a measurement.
{"material": "I-42d CuAlTe₂(110) on Fm-3m PbSe(110)", "family": "junctions of semiconductors and insulators", "design": {"substrate": "PbSe", "film": "CuAlTe2", "fit": 1}, "method": "One abrupt interface between two stoichiometric slabs in vacuum, at 0 K, with the film strained to the substrate. Indices are on the axes of each space group's standard setting. Each crystal was relaxed beforehand in r²SCAN+rVV10 in VASP. The learned potential PET-MAD ranked its faces and endings, and with D3 chose the arrangement, and but for magnetic metals and some other magnets set the film's thinning and inner displacements and each slab's far face, which DFT holds as they are. r²SCAN+rVV10 in our DFT code (PAW, 480 eV, dipole correction) relaxed up to 6 Å on each side of the interface, and the same atoms of each slab alone, for up to three pairs of endings. The values are those of the pair with the highest work of separation less the cost of its two cuts, which is the potential's less what the bare slabs gain in DFT. Band edges are those of the unstrained bulk crystals in HSE06, plus any spin–orbit shift, lined up by the atoms' potentials in each slab's middle, and followed to the interface along any field there. The spin–orbit shifts of PbSe are HSE06's own, on that build. They're how far the whole zone's edges move, against the mean potential, when the coupling is turned on. The spin–orbit shifts of CuAlTe₂ are from r²SCAN in VASP.", "check_against_measurements": {"summary": "The valence offsets were compared with published measurements on 103 pairs, whatever face was measured, and the conduction offsets on 40, many of them derived from measured gaps. They were 0.91 and 0.93 eV off (root mean square). Half of the valence offsets were within 0.38 eV, but 19 missed by over 1 eV, and the worst by 3.9 eV. Sorted afterwards, those with a face that is said to be made neutral by a partly filled plane, or with a warning of a field, did no better than predicting no change, and those with a gap of over 6 eV were about 1.2 eV off. The work and the dipole are unchecked. About a fifth of the library was added after this comparison: most of its magnets, ordered alloys and semimetals, every crystal of over 24 atoms, and those with Pr, Nd or a noble gas.", "properties": {"valence offset": {"bar": "missed, with a mean error in a change of 0.92 eV, against a bar of 0.35 and 1.76 for predicting no change", "least_change_taken_as_resolved": "0.95 eV"}, "conduction offset": {"bar": "missed, with a mean error in a change of 0.70 eV, against a bar of 0.35 and 1.42 for predicting no change", "least_change_taken_as_resolved": "0.95 eV"}}}, "known_limit": "Our DFT code often warns that a k-mesh, which is shifted off Γ, lacks the crystal's symmetry. For 107 bulk crystals with that warning, the HSE06 gaps were within 0.1 eV of VASP's. Its effect on the slabs is untested.", "warnings": ["Nothing tests how far the two crystals would react in time, or whether this interface could be grown. Other faces, endings or oxygen contents can give very different values."], "caution": "Some of these results are doubtful; see the notes after them.", "substrate": {"formula": "PbSe", "space_group": "Fm-3m", "lattice_lengths_A": [6.145, 6.145, 6.145], "face": "(110)", "cells_in_the_ending": 1, "outer_planes_before_relaxing": "PbSe, PbSe at 2.2 Å", "on_the_relaxed_bare_face": "each element's outermost atom lies at a depth of 0.0 Å for Se and 0.0 Å for Pb", "hse06_gap_eV": 0.15, "r2scan_rvv10_gap_without_spin_orbit_coupling_eV": 0.57, "spin_orbit_coupling_included": true, "bare_ionisation_energy_eV": 4.63, "bare_electron_affinity_eV": 4.48}, "film": {"formula": "CuAlTe2", "space_group": "I-42d", "lattice_lengths_A": [6.017, 6.017, 11.96], "face": "(110)", "cells_in_the_ending": 1, "outer_planes_before_relaxing": "CuAlTe₂, CuAlTe₂ at 2.2 Å", "on_the_relaxed_bare_face": "each element's outermost atom lies at a depth of 0.0 Å for Te, 0.9 Å for Cu and 1.1 Å for Al", "note": "The lattice lengths are the unstrained crystal's, and the bare levels the strained film's.", "hse06_gap_eV": 2.11, "r2scan_rvv10_gap_without_spin_orbit_coupling_eV": 1.69, "spin_orbit_coupling_included": true, "bare_ionisation_energy_eV": 5.38, "bare_electron_affinity_eV": 3.27}, "fit": "1 cell of CuAlTe₂(110) on 2 of PbSe(110), with [1-1-1] along [1-1-2], in 53.4 Å² and 80 atoms; the film is strained by +2.8% and +2.1% in the plane and −1.7% along its normal", "values": {"valence_offset_eV": 0.0, "conduction_offset_eV": 1.96, "work_of_separation_J_per_m2": 0.89, "shortest_distance_across_A": 2.38, "interface_dipole_eV": 0.75, "alignment": "between types I and II, as the two valence edges are nearly level"}, "standard_errors": {}, "definitions": {"valence_offset_eV": "The film's valence edge less the substrate's.", "conduction_offset_eV": "The film's conduction edge less the substrate's.", "work_of_separation_J_per_m2": "The energy to part the interface into two relaxed slabs, with the film still strained.", "shortest_distance_across_A": "The shortest distance between an atom of the substrate and one of the film.", "interface_dipole_eV": "How far joining raises the film's levels against the substrate's, from where a common vacuum level puts them."}, "search": ["the learned potential PET-MAD, with D3's dispersion, relaxed 32 placings, and has a work of separation of 0.85 J/m² for this one", "PbSe ends, before relaxing and in one cell of its face, in PbSe, PbSe at 2.2 Å", "CuAlTe₂ ends, before relaxing and in one cell of its face, in CuAlTe₂, CuAlTe₂ at 2.2 Å"], "other_endings": [], "bonding": "shortest distance across 2.38 Å (Al–Se, the film's atom first); contacts within 1.17 times their covalent radii and 0.7 Å of both atoms' shortest: Al–Se 1.9 per nm² at 2.38 Å, Cu–Se 1.9 per nm² at 2.46 Å, Te–Pb 3.7 per nm² at 3.29–3.32 Å", "structure": {"cell_A": [[4.345, 6.145, 0.0], [-4.345, 6.145, 0.0], [0.0, 0.0, 56.0]], "symbols": "Pb Se Pb Se Pb Se Pb Se Pb Se Pb Se Pb Se Pb Se Pb Se Pb Se Pb Se Pb Se Pb Se Pb Se Pb Se Pb Se Pb Se Pb Se Pb Se Pb Se Pb Se Pb Se Te Cu Al Te Te Cu Al Te Te Cu Al Te Te Cu Al Te Te Cu Al Te Te Cu Al Te Te Cu Al Te Te Cu Al Te Te Cu Al Te", "substrate_atoms": 44, "positions_from_the_learned_potential_A": [[0.0, 0.2, 7.59], [-0.0, 2.99, 7.56], [2.17, 3.08, 9.5], [-2.17, 6.14, 9.52], [0.0, 0.03, 11.91], [0.0, 3.04, 11.91], [2.17, 3.07, 13.99], [-2.17, 6.14, 13.99], [0.0, 0.0, 16.16], [-0.0, 3.07, 16.16], [2.17, 3.07, 18.34], [-2.17, 6.14, 18.34], [-0.0, 0.0, 20.51], [-0.0, 3.07, 20.51], [2.17, 3.07, 22.68], [-2.17, 6.14, 22.68], [0.01, 0.02, 24.82], [0.0, 3.07, 24.82], [-2.13, 9.21, 27.12], [-2.19, 6.13, 27.01], [4.3, 6.08, 29.11], [-0.01, 2.94, 29.29], [0.0, 6.34, 7.59], [-0.0, 9.13, 7.56], [-2.18, 3.08, 9.5], [2.17, 6.14, 9.52], [0.0, 6.17, 11.91], [0.0, 9.18, 11.91], [-2.17, 3.07, 13.99], [2.17, 6.14, 13.99], [0.0, 6.14, 16.16], [0.0, 9.22, 16.16], [-2.17, 3.07, 18.34], [2.17, 6.14, 18.34], [-0.0, 6.14, 20.51], [0.0, 9.22, 20.51], [2.17, 9.22, 22.68], [2.17, 6.14, 22.68], [-0.01, 6.12, 24.81], [0.0, 9.21, 24.9], [2.12, 9.25, 27.1], [2.18, 6.13, 27.01], [0.05, 6.28, 29.09], [0.01, 9.13, 29.18], [2.1, 5.5, 48.17], [0.02, 10.56, 47.5], [-0.18, 4.46, 47.38], [-2.23, 5.47, 48.44], [-0.05, 8.46, 46.08], [-2.03, 6.72, 46.22], [2.2, 7.03, 46.06], [0.12, 2.25, 46.05], [-2.16, 5.39, 44.0], [0.01, 3.92, 44.07], [-0.04, 10.06, 43.99], [2.13, 5.44, 43.94], [-0.04, 2.35, 41.94], [2.15, 7.01, 41.9], [-2.18, 7.0, 41.89], [0.02, 8.51, 41.85], [2.19, 5.44, 39.85], [-0.02, 10.09, 39.8], [-0.01, 3.93, 39.81], [-2.22, 5.42, 39.77], [-0.04, 8.49, 37.76], [-2.19, 7.01, 37.72], [2.16, 7.0, 37.71], [0.02, 2.37, 37.67], [-2.14, 5.42, 35.69], [-0.0, 3.93, 35.61], [-0.01, 10.08, 35.63], [2.13, 5.42, 35.6], [-0.03, 2.31, 33.58], [2.14, 7.03, 33.59], [-2.16, 7.01, 33.59], [0.02, 8.53, 33.49], [2.14, 5.52, 31.53], [-0.08, 10.12, 31.44], [0.1, 3.86, 31.48], [-2.14, 5.39, 31.53]], "relaxed_positions_A": [[0.0, 0.2, 7.59], [-0.0, 2.99, 7.56], [2.17, 3.08, 9.5], [-2.17, 6.14, 9.52], [0.0, 0.03, 11.91], [0.0, 3.04, 11.91], [2.17, 3.07, 13.99], [-2.17, 6.14, 13.99], [0.0, 0.0, 16.16], [0.0, 3.07, 16.16], [2.17, 3.07, 18.34], [-2.17, 6.14, 18.34], [0.0, 0.0, 20.51], [0.0, 3.07, 20.51], [2.17, 3.07, 22.68], [-2.17, 6.14, 22.68], [0.01, 0.04, 24.8], [0.0, 3.05, 24.81], [-2.14, 9.24, 27.1], [-2.19, 6.13, 27.01], [4.29, 6.11, 29.09], [-0.01, 2.99, 29.25], [0.0, 6.34, 7.59], [-0.0, 9.13, 7.56], [-2.18, 3.08, 9.5], [2.17, 6.14, 9.52], [0.0, 6.17, 11.91], [0.0, 9.18, 11.91], [-2.17, 3.07, 13.99], [2.17, 6.14, 13.99], [0.0, 6.14, 16.16], [0.0, 9.22, 16.16], [-2.17, 3.07, 18.34], [2.17, 6.14, 18.34], [0.0, 6.14, 20.51], [0.0, 9.22, 20.51], [2.17, 9.22, 22.68], [2.17, 6.14, 22.68], [-0.01, 6.14, 24.8], [-0.0, 9.19, 24.87], [2.13, 9.27, 27.08], [2.18, 6.13, 27.01], [0.05, 6.3, 29.07], [0.01, 9.2, 29.15], [2.11, 5.49, 48.16], [0.03, 10.55, 47.49], [-0.17, 4.45, 47.38], [-2.22, 5.46, 48.44], [-0.04, 8.45, 46.07], [-2.02, 6.71, 46.21], [2.21, 7.03, 46.06], [0.13, 2.24, 46.04], [-2.15, 5.38, 43.99], [0.02, 3.91, 44.06], [-0.03, 10.05, 43.98], [2.14, 5.43, 43.93], [-0.03, 2.34, 41.93], [2.16, 7.01, 41.9], [-2.17, 6.99, 41.89], [0.03, 8.51, 41.85], [2.2, 5.43, 39.84], [-0.01, 10.08, 39.79], [0.0, 3.92, 39.8], [-2.21, 5.42, 39.76], [-0.03, 8.49, 37.75], [-2.18, 7.01, 37.72], [2.17, 6.99, 37.71], [0.03, 2.36, 37.67], [-2.13, 5.42, 35.68], [-0.0, 3.92, 35.6], [-0.0, 10.07, 35.62], [2.13, 5.42, 35.6], [-0.03, 2.31, 33.57], [2.15, 7.01, 33.58], [-2.16, 7.0, 33.57], [0.03, 8.51, 33.48], [2.15, 5.51, 31.51], [-0.09, 10.08, 31.44], [0.11, 3.87, 31.46], [-2.15, 5.37, 31.51]], "largest_force_eV_per_A": 0.03}, "notes_on_the_results": {"warnings": ["Spin–orbit coupling may close or invert PbSe's gap, so its edges may be out by a few tenths of an eV.", "The comparison with measurements had no search of the whole zone, and took every spin–orbit shift from r²SCAN, so it doesn't test how the edges of PbSe are found here."]}, "run_times": ["structure search with the learned potential PET-MAD and D3 (80 atoms): 131 s on 16 vCPUs (AMD EPYC).", "r²SCAN+rVV10 potentials and edges of a bulk crystal in our DFT code, 2 runs (2 to 8 atoms): 4 to 8 s each on 16 vCPUs (AMD EPYC).", "HSE06 band edges of a bulk crystal in our DFT code, 2 runs (2 to 8 atoms): 6 to 17 s each on 16 vCPUs (AMD EPYC).", "r²SCAN+rVV10 relaxation of a slab in our DFT code, 3 runs (36 to 80 atoms): 31 to 84 s each on 16 vCPUs (Intel Xeon).", "r²SCAN+rVV10 single point of a slab in our DFT code, 3 runs (36 to 80 atoms): 32 to 164 s each on 16 vCPUs (Intel Xeon).", "HSE06 band edges of PbSe, at listed points and over the zone, in our DFT code (2 atoms): 9 s on 16 vCPUs (Intel Xeon).", "HSE06 band edges of PbSe over the zone, without and with spin–orbit coupling, each started from r²SCAN, in our DFT code (2 atoms): 41 s on 16 vCPUs (Intel Xeon).", "HSE06 band edges of CuAlTe₂, at listed points and over the zone, in our DFT code (8 atoms): 19 s on 16 vCPUs (AMD EPYC)."]}